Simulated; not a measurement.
{"series": "Adsorption of NH2 on bixbyite In₂O₃(111)", "what_changes": "how the surface is ended", "about": "These values are gathered from the members' own records, and the series may have further members that aren't given here. A pair of members is compared in the methods that have both. The methods disagree on it if two put it in opposite orders, each by more than any stated margin, and it's otherwise too close to tell if one is within that margin. Signs are counted likewise. A percentage is null where the mean size is within the margin. Agreement between methods doesn't show that they're right.", "quantities": [{"quantity": "adsorption energy, in eV", "methods_and_checks": ["Plane-wave PAW DFT, with one adsorbate in a periodic slab's cell. A learned potential proposed the poses, r²SCAN+rVV10 relaxed the best, and the other functionals took its lowest structure, which they relaxed again on metals and left as it was elsewhere, so another form may be lower in them. Each value is for the lowest structure found in which the adsorbate stays whole, counted from the clean slab and the free adsorbate, and is negative for binding. A member that reacted in every start, or in effect in its lowest structure, is missing. Reactions weren't searched for and no barrier was calculated, so a member with no remark on a lower product may be only metastable too. Members can also differ in their cell, as each one's coverage shows, and unlike surfaces in their slab's thickness and in how fully they're ended."], "members": [{"member": "bare bixbyite In₂O₃(111)", "note": "0.6 per nm²; N bonded to the surface's O at 1.43 Å, with 1 In–O bond of the slab opened; on a denser k-mesh than usual; this state may have a partly filled band, so its energy may depend more than usual on the coverage; its class is unchecked against measurements; its own record has a doubt", "r²SCAN+rVV10": -1.44, "rev-vdW-DF2": -1.79, "RPBE-D3": -1.38}, {"member": "fluorinated bixbyite In₂O₃(111), with 3.4 bridging F per nm²", "note": "0.6 per nm²; N bonded to the surface's In at 2.25 Å, hydrogen-bonded; its class is unchecked against measurements", "r²SCAN+rVV10": -1.15, "rev-vdW-DF2": -1.09, "RPBE-D3": -0.91, "HSE06-D3": -1.06, "ωB97M-V": -1.05}, {"member": "fluorinated bixbyite In₂O₃(111), with 10.1 F per nm²", "note": "0.6 per nm²; N bonded to the surface's O at 1.45 Å, with 1 In–O bond of the slab opened; on a denser k-mesh than usual; this state may have a partly filled band, so its energy may depend more than usual on the coverage; its class is unchecked against measurements; its own record has a doubt", "r²SCAN+rVV10": -1.28, "rev-vdW-DF2": -1.75, "RPBE-D3": -1.4}, {"member": "hydroxylated bixbyite In₂O₃(111), with 3.4 bridging OH per nm²", "note": "0.6 per nm²; N bonded to the surface's O at 1.43 Å, with 1 In–O bond of the slab opened; on a denser k-mesh than usual; this state may have a partly filled band, so its energy may depend more than usual on the coverage; its class is unchecked against measurements; its own record has a doubt", "r²SCAN+rVV10": -0.93, "rev-vdW-DF2": -1.36, "RPBE-D3": -1.04}], "agreement": {"margin": 0.05, "all methods": {"on_each_member's_sign": {"agree": 4, "disagree": 0}, "on_each_pair's_order": {"agree": 4, "disagree": 1, "too_close_to_tell": 1}}, "rev-vdW-DF2 against r²SCAN+rVV10": {"on_each_member's_sign": {"agree": 4, "disagree": 0}, "on_each_pair's_order": {"agree": 4, "disagree": 1, "too_close_to_tell": 1}, "mean_difference": -0.298, "mean_absolute_difference_as_percent_of_the_mean_size": 27.3, "mean_absolute_difference_in_changes_between_members_as_percent_of_their_mean_size": 100.6}, "RPBE-D3 against r²SCAN+rVV10": {"on_each_member's_sign": {"agree": 4, "disagree": 0}, "on_each_pair's_order": {"agree": 4, "disagree": 1, "too_close_to_tell": 1}, "mean_difference": 0.0175, "mean_absolute_difference_as_percent_of_the_mean_size": 11.0, "mean_absolute_difference_in_changes_between_members_as_percent_of_their_mean_size": 75.3}}}]}